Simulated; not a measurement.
{"formula": "Sr3Cu4Sn4", "space_group": "Immm", "property": "Bader charges", "method": {"name": "r²SCAN, with Bader's analysis of the density", "program": "our DFT code", "known_error": "In our tests on over 100 crystals, our DFT code's and VASP's mean charges of an element differed by 0.01 e in the median, and by about 0.3 e at most, in perchlorates, where our DFT code's match a calculation with all the electrons."}, "notes": ["Sites are numbered by element in the order of the structure's list, and are given only where an element's atoms differ by 0.05 e or more.", "A Bader charge is not an oxidation state: in a salt it's usually smaller, and in an alloy it also counts how the atoms share the space.", "Our own script averages the atoms' charges, and gives any maximum of the density on a bond between two like atoms of a non-metal or metalloid to those atoms.", "Electrons between the atoms, as in an electride, count as an atom's unless the density has a maximum there.", "The values leave out spin–orbit coupling."], "values": {"mean_charges_e": {"Sr": 1.4, "Cu": -0.43, "Sn": -0.62}, "charges_of_unlike_sites_e": {"Cu1": -0.34, "Cu2": -0.51, "Sn1": -0.8, "Sn2": -0.44}, "mean_basin_volumes_Å3": {"Sr": 20.2, "Cu": 20.8, "Sn": 32.1}}, "structure": {"cell": {"a": 4.553, "b": 4.585, "c": 26.079}, "sites": [["Sr", "2a", 0, 0, 0], ["Sr", "4j", 0.5, 0, 0.1535], ["Cu", "4i", 0, 0, 0.2494], ["Cu", "4j", 0.5, 0, 0.4002], ["Sn", "4i", 0, 0, 0.4453], ["Sn", "4j", 0.5, 0, 0.3007]], "relaxed_in": "r²SCAN", "starting_structure": "a guess, made by putting other elements into a known structure and scaling its cell"}, "ground_state": {"method": "r²SCAN", "program": "our DFT code", "energy_above_hull_meV_per_atom": 46, "magnetic_order": "none"}, "run_times": {"this_property": ["Our DFT code, r²SCAN single point with Bader charges (11 atoms, 324 k-points): 71 s on 4 vCPUs (Intel Xeon)."]}}